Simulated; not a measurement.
{"formula": "Pm2GaSbO7", "space_group": "Imma", "property": "effective masses", "method": {"name": "r²SCAN without spin–orbit coupling or phonons, as the bare bands' conductivity masses, averaged over each edge's carriers at 300 K", "program": "Our DFT code and BoltzTraP2 26.3.1"}, "notes": ["A carrier's mass is the harmonic mean over directions.", "The distance to the next band is the least at one k-point, among the states within 0.1 eV of the edge.", "Real 4f levels, which are left out, can lie within the gap, and then take the place of a band edge.", "Coordinates of k are in the reciprocal axes of the conventional cell.", "The remaining notes are on the crystal's structure and ground state.", "Pm is calculated as trivalent, with its 4f electrons held in the core, so their moment and levels are left out. Its PAW file is pslibrary's, regenerated with an added f projector that was set by agreement with VASP.", "The gap in r²SCAN is usually too narrow, but the 4f levels that are left out, above all Pr's and Tb's, can really lie inside a wide gap, and make the real one narrower still.", "The ground state's values with spin–orbit coupling are our DFT code's without it, plus the changes that VASP finds in r²SCAN, since our DFT code can't add it with our PAW files that hold 4f electrons in the core."], "caution": "Some of these results are doubtful; see the notes after them.", "structure": {"cell": {"a": 7.28, "b": 7.398, "c": 10.365}, "sites": [["Pm", "4a", 0, 0, 0], ["Pm", "4c", 0.25, 0.25, 0.25], ["Ga", "4d", 0.25, 0.25, 0.75], ["Sb", "4b", 0, 0, 0.5], ["O", "4e", 0, 0.25, 0.1254], ["O", "4e", 0, 0.25, 0.4229], ["O", "4e", 0, 0.25, 0.8291], ["O", "16j", 0.2007, 0.0422, 0.625]], "relaxed_in": "r²SCAN", "starting_structure": "a guess, made by putting other elements into another crystal's structure, and relaxing or resizing it with learned potentials"}, "values": {"electron_mass_mₑ": 0.37, "electron_masses_by_direction_mₑ": {"along a": 0.35, "along c": 0.38, "along b": 0.39}, "electron_density_of_states_mass_mₑ": 0.37, "effective_density_of_conduction_states_at_300_K_per_cm3": 5.5e+18, "conduction_bottom_at": "Γ", "distance_to_the_next_conduction_band_eV": 1.44, "hole_mass_mₑ": 3.2, "hole_masses_by_direction_mₑ": {"along a": 2.1, "along b": 3.2, "along c": 6.6}, "hole_density_of_states_mass_mₑ": 4.8, "effective_density_of_valence_states_at_300_K_per_cm3": 2.6e+20, "valence_top_at": "near k = (0.62, 0, 0)", "distance_to_the_next_valence_band_eV": 0.08}, "ground_state": {"method": "r²SCAN", "program": "our DFT code", "energy_above_hull_meV_per_atom": 8, "magnetic_order_without_4f_moments": "none"}, "notes_on_the_results": {"notes": ["HSE06 puts the valence top at Γ, so the holes' masses may differ from these."], "on_the_method": {"known_error": "We have no test on bands as narrow as its holes', whose masses depend strongly on the functional, and whose real carriers often hop as small polarons."}}, "run_times": {"this_property": ["Our DFT code, r²SCAN single point with band energies, 6 runs (22 atoms, 45 k-points): from 9 s (bands at 41 k-points) to 42 s (bands at 246 k-points) on 16 vCPUs (Intel Xeon), summing to 2.8 min.", "Our DFT code, r²SCAN single point with band energies (22 atoms, 45 k-points, bands at 1 k-point): 16 s on 4 vCPUs (Intel Xeon).", "BoltzTraP2, band interpolation and Boltzmann transport (22 atoms, 4 bands, 532 irreducible k-points): 17 s on 4 vCPUs (AMD EPYC).", "Together these used 47 vCPU-minutes."]}}